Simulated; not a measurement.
{"series": "Reactions of NbF5 in the gas: insertion at Nb–F", "what_changes": "the other molecule", "about": "These values are gathered from the members' own records, and the series may have further members that aren't given here. A pair of members is compared in the methods that have both. The methods disagree on it if two put it in opposite orders, each by more than any stated margin, and it's otherwise too close to tell if one is within that margin. Signs are counted likewise. A percentage is null where the mean size is within the margin. Agreement between methods doesn't show that they're right.", "quantities": [{"quantity": "the reaction's enthalpy at 298 K, in kJ/mol", "methods_and_checks": ["Single points in def2-TZVPD in PySCF, on ωB97X-D3(BJ) structures (or in a few cases ωB97X-V's) that the learned potential OrbMol-v2 proposed, with harmonic thermal terms. Each is one reaction of free molecules in the gas, which was listed by rule, and the pair may react faster in another way. Against measurements on small molecules, ωB97M-V missed three of our five marks. Its reaction enthalpies are off by 7 kJ/mol on average (8%) in 27 cases with no transition metal, which passed, and by 20 (24%) in 14 with one, which missed. Its 16 rates of abstraction are off threefold on average, which passed. Its 12 other rates are off twentyfold, and their changes between like cases by 106%, which missed. The worst are its only two of transition metals: Ti(NMe2)4 with NH3 is ten million times too slow, for no known reason, and Fe(CO)4 with H2, which changes spin, 20,000 times too fast. Its 20 activation energies are off by 7 kJ/mol (42%), which missed. In that order CCSD(T), which lacks that Ti case, is off by 6%, 16%, elevenfold, eightfold and 21%. Four more cases have no calculated rate. Nearly all the rates are of silanes and germanes, and none is of Mo, W, Ru, Rh or Ir, nor of an exchange between centres, a silylation, an addition to an oxo or a transfer of O."], "members": [{"member": "NbF5 + GeH2 → Nb(GeH2F)F4", "note": "Its own record has doubts.", "ωB97M-V": -82.0, "PW6B95-D3(BJ)": -90.7, "PBE0-D3(BJ)": -92.4, "r²SCAN-D4": -98.9}, {"member": "NbF5 + SiCl2 → Nb(SiCl2F)F4", "note": "Its own record has doubts.", "ωB97M-V": -109.6, "PW6B95-D3(BJ)": -118.0, "PBE0-D3(BJ)": -126.7, "r²SCAN-D4": -124.4}, {"member": "NbF5 + SiF2 → Nb(SiF3)F4", "note": "Its own record has doubts.", "ωB97M-V": -99.8, "PW6B95-D3(BJ)": -111.2, "PBE0-D3(BJ)": -120.8, "r²SCAN-D4": -121.3}, {"member": "NbF5 + SiH2 → Nb(SiH2F)F4", "note": "Its own record has doubts.", "ωB97M-V": -186.2, "PW6B95-D3(BJ)": -199.4, "PBE0-D3(BJ)": -204.2, "r²SCAN-D4": -201.5}, {"member": "NbF5 + SiHCl → Nb(SiHClF)F4", "note": "Its own record has doubts.", "ωB97M-V": -155.9, "PW6B95-D3(BJ)": -166.3, "PBE0-D3(BJ)": -172.9, "r²SCAN-D4": -171.3}], "agreement": {"margin": 4.0, "all methods": {"on_each_member's_sign": {"agree": 5, "disagree": 0}, "on_each_pair's_order": {"agree": 9, "disagree": 0, "too_close_to_tell": 1}}, "PW6B95-D3(BJ) against ωB97M-V": {"on_each_member's_sign": {"agree": 5, "disagree": 0}, "on_each_pair's_order": {"agree": 10, "disagree": 0}, "mean_difference": -10.4, "mean_absolute_difference_as_percent_of_the_mean_size": 8.2, "mean_absolute_difference_in_changes_between_members_as_percent_of_their_mean_size": 4.7}, "PBE0-D3(BJ) against ωB97M-V": {"on_each_member's_sign": {"agree": 5, "disagree": 0}, "on_each_pair's_order": {"agree": 10, "disagree": 0}, "mean_difference": -16.7, "mean_absolute_difference_as_percent_of_the_mean_size": 13.2, "mean_absolute_difference_in_changes_between_members_as_percent_of_their_mean_size": 8.4}, "r²SCAN-D4 against ωB97M-V": {"on_each_member's_sign": {"agree": 5, "disagree": 0}, "on_each_pair's_order": {"agree": 9, "disagree": 0, "too_close_to_tell": 1}, "mean_difference": -16.8, "mean_absolute_difference_as_percent_of_the_mean_size": 13.2, "mean_absolute_difference_in_changes_between_members_as_percent_of_their_mean_size": 5.7}}}]}